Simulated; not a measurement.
{"formula": "Ca5Au2Zn", "space_group": "I4/mcm", "property": "Bader charges", "method": {"name": "r²SCAN, with Bader's analysis of the density", "program": "our DFT code", "known_error": "In our tests on over 100 crystals, our DFT code's and VASP's mean charges of an element differed by 0.01 e in the median, and by about 0.3 e at most, in perchlorates, where our DFT code's match a calculation with all the electrons."}, "notes": ["A Bader charge is not an oxidation state: in a salt it's usually smaller, and in an alloy it also counts how the atoms share the space.", "Our own script averages the atoms' charges, and gives any maximum of the density on a bond between two like atoms of a non-metal or metalloid to those atoms.", "Electrons between the atoms, as in an electride, count as an atom's unless the density has a maximum there.", "The values leave out spin–orbit coupling."], "values": {"mean_charges_e": {"Ca": 1.26, "Au": -1.94, "Zn": -2.42}, "mean_basin_volumes_Å3": {"Ca": 17.6, "Au": 41.4, "Zn": 57.2}}, "structure": {"cell": {"a": 7.944, "c": 14.471}, "sites": [["Ca", "4c", 0, 0, 0], ["Ca", "16l", 0.167, 0.667, 0.1418], ["Au", "8h", 0.3698, 0.8698, 0], ["Zn", "4a", 0, 0, 0.25]], "relaxed_in": "r²SCAN", "starting_structure": "a guess, made by putting other elements into a known structure and scaling its cell"}, "ground_state": {"method": "r²SCAN", "program": "our DFT code", "energy_above_hull_meV_per_atom": 6, "magnetic_order": "none"}, "run_times": {"this_property": ["Our DFT code, r²SCAN single point with Bader charges (16 atoms, 200 k-points): 62 s on 4 vCPUs (Intel Xeon)."]}}